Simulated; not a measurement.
{"series": "Solutes and the host's own atoms diffusing along the Σ3 (111)[1-10] symmetric tilt boundary of Al (fcc)", "what_changes": "the moving element", "about": "These values are gathered from the members' own records, and the series may have further members that aren't given here. A pair of members is compared in the methods that have both. The methods disagree on it if two put it in opposite orders, each by more than any stated margin, and it's otherwise too close to tell if one is within that margin. Signs are counted likewise. A percentage is null where the mean size is within the margin. Agreement between methods doesn't show that they're right.", "quantities": [{"quantity": "activation energy in the easiest direction, in eV", "methods_and_checks": [{"for": ["H", "B", "N", "O", "F", "Mg", "Al's own atoms", "Si", "P", "S", "Ti", "Ni", "Cu", "Zn", "Ga", "Zr", "Ru"], "about": "r²SCAN forms and saddles in the DFT code, from a learned potential's search, with the other methods as single points on those structures, scaled to their own lattices. They're at 0 K, with one defect in a small periodic cell. Each activation energy counts from the lowest state in its own cell, so a boundary that binds the mover can have a higher one than the crystal and still carry more. H, B, C, N and O were made to travel only as interstitials. This sort missed its lab check, of activation energies in metals. Differences between guests in one metal were off by 0.41 eV, or 148% of their measured size. Differences between metals' self-diffusion were off by 0.50 eV, or 54% of their measured size. Most guests' measurements are of the triple product, which includes segregation, and were compared with the route's top over the guest in the perfect crystal. The median of three of our higher-energy boundaries stood for a polycrystal. Each was taken in its easiest direction, though a real polycrystal needs the harder ones too."}, {"for": ["Mn", "Co"], "about": "r²SCAN forms and saddles in the DFT code, from a learned potential's search, with the other methods as single points on those structures, scaled to their own lattices. They're at 0 K, with one defect in a small periodic cell. Each activation energy counts from the lowest state in its own cell, so a boundary that binds the mover can have a higher one than the crystal and still carry more. H, B, C, N and O were made to travel only as interstitials. This sort missed its lab check, of activation energies in metals. Differences between guests in one metal were off by 0.41 eV, or 148% of their measured size. Differences between metals' self-diffusion were off by 0.50 eV, or 54% of their measured size. Most guests' measurements are of the triple product, which includes segregation, and were compared with the route's top over the guest in the perfect crystal. The median of three of our higher-energy boundaries stood for a polycrystal. Each was taken in its easiest direction, though a real polycrystal needs the harder ones too."}], "members": [{"member": "H", "r²SCAN": 0.23, "PBEsol": 0.2, "RPBE": 0.18}, {"member": "B", "r²SCAN": 0.98, "PBEsol": 0.85, "RPBE": 0.81}, {"member": "N", "r²SCAN": 0.96, "PBEsol": 0.8, "RPBE": 0.81}, {"member": "O", "r²SCAN": 0.97, "PBEsol": 0.78, "RPBE": 0.76}, {"member": "F", "r²SCAN": 0.84, "PBEsol": 0.59, "RPBE": 0.69}, {"member": "Mg", "r²SCAN": 1.39, "PBEsol": 1.26, "RPBE": 1.11}, {"member": "Al's own atoms", "r²SCAN": 1.43, "PBEsol": 1.29, "RPBE": 1.15}, {"member": "Si", "r²SCAN": 1.3, "PBEsol": 1.19, "RPBE": 1.04}, {"member": "P", "r²SCAN": 1.16, "PBEsol": 1.07, "RPBE": 0.94}, {"member": "S", "r²SCAN": 0.97, "PBEsol": 0.96, "RPBE": 0.8}, {"member": "Ti", "r²SCAN": 2.27, "PBEsol": 2.2, "RPBE": 2.01}, {"member": "Mn", "r²SCAN": 1.81, "PBEsol": 1.99, "RPBE": 1.64}, {"member": "Co", "r²SCAN": 1.84, "PBEsol": 1.39, "RPBE": 1.36}, {"member": "Ni", "r²SCAN": 1.61, "PBEsol": 1.39, "RPBE": 1.28}, {"member": "Cu", "r²SCAN": 1.26, "PBEsol": 1.2, "RPBE": 1.0}, {"member": "Zn", "r²SCAN": 1.35, "PBEsol": 1.22, "RPBE": 1.09}, {"member": "Ga", "r²SCAN": 1.36, "PBEsol": 1.24, "RPBE": 1.09}, {"member": "Zr", "r²SCAN": 1.91, "PBEsol": 1.95, "RPBE": 1.77}, {"member": "Ru", "r²SCAN": 2.61, "PBEsol": 2.36, "RPBE": 2.2}], "agreement": {"margin": 0.05, "PBEsol against r²SCAN": {"on_each_member's_sign": {"agree": 19, "disagree": 0}, "on_each_pair's_order": {"agree": 152, "disagree": 0, "too_close_to_tell": 19}, "mean_difference": -0.122, "mean_absolute_difference_as_percent_of_the_mean_size": 10.5, "mean_absolute_difference_in_changes_between_members_as_percent_of_their_mean_size": 22.9}, "RPBE against r²SCAN": {"on_each_member's_sign": {"agree": 19, "disagree": 0}, "on_each_pair's_order": {"agree": 157, "disagree": 0, "too_close_to_tell": 14}, "mean_difference": -0.238, "mean_absolute_difference_as_percent_of_the_mean_size": 17.2, "mean_absolute_difference_in_changes_between_members_as_percent_of_their_mean_size": 17.9}}}, {"quantity": "segregation energy of the lowest state, in eV (negative where it's bound)", "methods_and_checks": [{"for": ["H", "B", "N", "O", "F", "Mg", "Si", "P", "S", "Ni", "Cu", "Zn", "Ga", "Ru"], "about": "r²SCAN forms and saddles in the DFT code, from a learned potential's search, with the other methods as single points on those structures, scaled to their own lattices. They're at 0 K, with one defect in a small periodic cell. Each activation energy counts from the lowest state in its own cell, so a boundary that binds the mover can have a higher one than the crystal and still carry more. H, B, C, N and O were made to travel only as interstitials. This sort missed its lab check, of activation energies in metals. Differences between guests in one metal were off by 0.41 eV, or 148% of their measured size. Differences between metals' self-diffusion were off by 0.50 eV, or 54% of their measured size. Most guests' measurements are of the triple product, which includes segregation, and were compared with the route's top over the guest in the perfect crystal. The median of three of our higher-energy boundaries stood for a polycrystal. Each was taken in its easiest direction, though a real polycrystal needs the harder ones too."}, {"for": ["Ti", "Zr"], "about": "r²SCAN forms and saddles in the DFT code, from a learned potential's search, with the other methods as single points on those structures, scaled to their own lattices. They're at 0 K, with one defect in a small periodic cell. Each activation energy counts from the lowest state in its own cell, so a boundary that binds the mover can have a higher one than the crystal and still carry more. H, B, C, N and O were made to travel only as interstitials. This sort missed its lab check, of activation energies in metals. Differences between guests in one metal were off by 0.41 eV, or 148% of their measured size. Differences between metals' self-diffusion were off by 0.50 eV, or 54% of their measured size. Most guests' measurements are of the triple product, which includes segregation, and were compared with the route's top over the guest in the perfect crystal. The median of three of our higher-energy boundaries stood for a polycrystal. Each was taken in its easiest direction, though a real polycrystal needs the harder ones too. The perfect crystal's energy, from which a segregation energy counts, is corrected to a cell of 256 sites, by r²SCAN's change there, in every method. Ti in Al still feels its images in these cells. "}, {"for": ["Mn", "Co"], "about": "r²SCAN forms and saddles in the DFT code, from a learned potential's search, with the other methods as single points on those structures, scaled to their own lattices. They're at 0 K, with one defect in a small periodic cell. Each activation energy counts from the lowest state in its own cell, so a boundary that binds the mover can have a higher one than the crystal and still carry more. H, B, C, N and O were made to travel only as interstitials. This sort missed its lab check, of activation energies in metals. Differences between guests in one metal were off by 0.41 eV, or 148% of their measured size. Differences between metals' self-diffusion were off by 0.50 eV, or 54% of their measured size. Most guests' measurements are of the triple product, which includes segregation, and were compared with the route's top over the guest in the perfect crystal. The median of three of our higher-energy boundaries stood for a polycrystal. Each was taken in its easiest direction, though a real polycrystal needs the harder ones too."}], "members": [{"member": "H", "r²SCAN": -0.03, "PBEsol": -0.05, "RPBE": -0.04}, {"member": "B", "r²SCAN": -0.27, "PBEsol": -0.25, "RPBE": -0.25}, {"member": "N", "r²SCAN": -0.05, "PBEsol": -0.04, "RPBE": -0.03}, {"member": "O", "r²SCAN": 0.0, "PBEsol": 0.0, "RPBE": 0.0}, {"member": "F", "r²SCAN": -0.06, "PBEsol": -0.06, "RPBE": -0.07}, {"member": "Mg", "r²SCAN": -0.04, "PBEsol": -0.03, "RPBE": -0.03}, {"member": "Si", "r²SCAN": -0.03, "PBEsol": -0.02, "RPBE": -0.02}, {"member": "P", "r²SCAN": -0.07, "PBEsol": -0.05, "RPBE": -0.07}, {"member": "S", "r²SCAN": -0.27, "PBEsol": -0.2, "RPBE": -0.22}, {"member": "Ti", "r²SCAN": -0.01, "PBEsol": -0.02, "RPBE": -0.02}, {"member": "Mn", "r²SCAN": -0.03, "PBEsol": -0.06, "RPBE": -0.05}, {"member": "Co", "r²SCAN": 0.0, "PBEsol": -0.02, "RPBE": -0.01}, {"member": "Ni", "r²SCAN": 0.01, "PBEsol": 0.0, "RPBE": 0.0}, {"member": "Cu", "r²SCAN": 0.02, "PBEsol": 0.01, "RPBE": 0.01}, {"member": "Zn", "r²SCAN": 0.0, "PBEsol": 0.0, "RPBE": 0.0}, {"member": "Ga", "r²SCAN": -0.03, "PBEsol": -0.03, "RPBE": -0.03}, {"member": "Zr", "r²SCAN": -0.1, "PBEsol": -0.11, "RPBE": -0.1}, {"member": "Ru", "r²SCAN": -0.03, "PBEsol": -0.04, "RPBE": -0.03}], "agreement": {"margin": 0.05, "PBEsol against r²SCAN": {"on_each_member's_sign": {"agree": 4, "disagree": 0, "too_close_to_tell": 14}, "on_each_pair's_order": {"agree": 48, "disagree": 0, "too_close_to_tell": 105}, "mean_difference": 0.00111, "mean_absolute_difference_as_percent_of_the_mean_size": 24.8, "mean_absolute_difference_in_changes_between_members_as_percent_of_their_mean_size": 28.5}, "RPBE against r²SCAN": {"on_each_member's_sign": {"agree": 5, "disagree": 0, "too_close_to_tell": 13}, "on_each_pair's_order": {"agree": 53, "disagree": 0, "too_close_to_tell": 100}, "mean_difference": 0.00167, "mean_absolute_difference_as_percent_of_the_mean_size": 18.1, "mean_absolute_difference_in_changes_between_members_as_percent_of_their_mean_size": 21.1}}}, {"quantity": "activation energy in the easiest direction less the perfect crystal's, in eV", "methods_and_checks": [{"for": ["H", "B", "N", "O", "F", "Mg", "Al's own atoms", "Si", "P", "S", "Ti", "Ni", "Cu", "Zn", "Ga", "Zr", "Ru"], "about": "r²SCAN forms and saddles in the DFT code, from a learned potential's search, with the other methods as single points on those structures, scaled to their own lattices. They're at 0 K, with one defect in a small periodic cell. Each activation energy counts from the lowest state in its own cell, so a boundary that binds the mover can have a higher one than the crystal and still carry more. H, B, C, N and O were made to travel only as interstitials. This sort missed its lab check, of activation energies in metals. Differences between guests in one metal were off by 0.41 eV, or 148% of their measured size. Differences between metals' self-diffusion were off by 0.50 eV, or 54% of their measured size. Most guests' measurements are of the triple product, which includes segregation, and were compared with the route's top over the guest in the perfect crystal. The median of three of our higher-energy boundaries stood for a polycrystal. Each was taken in its easiest direction, though a real polycrystal needs the harder ones too."}, {"for": ["Mn", "Co"], "about": "r²SCAN forms and saddles in the DFT code, from a learned potential's search, with the other methods as single points on those structures, scaled to their own lattices. They're at 0 K, with one defect in a small periodic cell. Each activation energy counts from the lowest state in its own cell, so a boundary that binds the mover can have a higher one than the crystal and still carry more. H, B, C, N and O were made to travel only as interstitials. This sort missed its lab check, of activation energies in metals. Differences between guests in one metal were off by 0.41 eV, or 148% of their measured size. Differences between metals' self-diffusion were off by 0.50 eV, or 54% of their measured size. Most guests' measurements are of the triple product, which includes segregation, and were compared with the route's top over the guest in the perfect crystal. The median of three of our higher-energy boundaries stood for a polycrystal. Each was taken in its easiest direction, though a real polycrystal needs the harder ones too."}], "members": [{"member": "H", "r²SCAN": 0.02, "PBEsol": 0.03, "RPBE": 0.01}, {"member": "B", "r²SCAN": -0.04, "PBEsol": -0.04, "RPBE": -0.03}, {"member": "N", "r²SCAN": -0.1, "PBEsol": -0.1, "RPBE": -0.11}, {"member": "O", "r²SCAN": -0.26, "PBEsol": -0.25, "RPBE": -0.25}, {"member": "F", "r²SCAN": -0.02, "PBEsol": -0.04, "RPBE": -0.02}, {"member": "Mg", "r²SCAN": -0.06, "PBEsol": -0.07, "RPBE": -0.07}, {"member": "Al's own atoms", "r²SCAN": -0.09, "PBEsol": -0.1, "RPBE": -0.09}, {"member": "Si", "r²SCAN": -0.05, "PBEsol": -0.09, "RPBE": -0.07}, {"member": "P", "r²SCAN": -0.07, "PBEsol": -0.08, "RPBE": -0.07}, {"member": "S", "r²SCAN": 0.07, "PBEsol": 0.03, "RPBE": 0.05}, {"member": "Ti", "r²SCAN": -0.05, "PBEsol": -0.06, "RPBE": -0.05}, {"member": "Mn", "r²SCAN": -0.11, "PBEsol": -0.09, "RPBE": -0.1}, {"member": "Co", "r²SCAN": -0.23, "PBEsol": -0.54, "RPBE": -0.54}, {"member": "Ni", "r²SCAN": -0.14, "PBEsol": -0.24, "RPBE": -0.16}, {"member": "Cu", "r²SCAN": -0.12, "PBEsol": -0.14, "RPBE": -0.14}, {"member": "Zn", "r²SCAN": -0.06, "PBEsol": -0.07, "RPBE": -0.08}, {"member": "Ga", "r²SCAN": -0.06, "PBEsol": -0.08, "RPBE": -0.08}, {"member": "Zr", "r²SCAN": 0.0, "PBEsol": 0.0, "RPBE": 0.0}, {"member": "Ru", "r²SCAN": -0.23, "PBEsol": -0.31, "RPBE": -0.18}], "agreement": {"margin": 0.05, "PBEsol against r²SCAN": {"on_each_member's_sign": {"agree": 12, "disagree": 0, "too_close_to_tell": 7}, "on_each_pair's_order": {"agree": 98, "disagree": 0, "too_close_to_tell": 73}, "mean_difference": -0.0337, "mean_absolute_difference_as_percent_of_the_mean_size": 40.4, "mean_absolute_difference_in_changes_between_members_as_percent_of_their_mean_size": 61.9}, "RPBE against r²SCAN": {"on_each_member's_sign": {"agree": 12, "disagree": 0, "too_close_to_tell": 7}, "on_each_pair's_order": {"agree": 99, "disagree": 0, "too_close_to_tell": 72}, "mean_difference": -0.02, "mean_absolute_difference_as_percent_of_the_mean_size": 30.3, "mean_absolute_difference_in_changes_between_members_as_percent_of_their_mean_size": 50.7}}}, {"quantity": "activation energy of that mover's dilute flux in the easiest direction less the perfect crystal's, in eV (with the segregation energy counted)", "methods_and_checks": [{"for": ["H", "B", "N", "O", "F", "Mg", "Si", "P", "S", "Ni", "Cu", "Zn", "Ga", "Ru"], "about": "r²SCAN forms and saddles in the DFT code, from a learned potential's search, with the other methods as single points on those structures, scaled to their own lattices. They're at 0 K, with one defect in a small periodic cell. Each activation energy counts from the lowest state in its own cell, so a boundary that binds the mover can have a higher one than the crystal and still carry more. H, B, C, N and O were made to travel only as interstitials. This sort missed its lab check, of activation energies in metals. Differences between guests in one metal were off by 0.41 eV, or 148% of their measured size. Differences between metals' self-diffusion were off by 0.50 eV, or 54% of their measured size. Most guests' measurements are of the triple product, which includes segregation, and were compared with the route's top over the guest in the perfect crystal. The median of three of our higher-energy boundaries stood for a polycrystal. Each was taken in its easiest direction, though a real polycrystal needs the harder ones too."}, {"for": ["Ti", "Zr"], "about": "r²SCAN forms and saddles in the DFT code, from a learned potential's search, with the other methods as single points on those structures, scaled to their own lattices. They're at 0 K, with one defect in a small periodic cell. Each activation energy counts from the lowest state in its own cell, so a boundary that binds the mover can have a higher one than the crystal and still carry more. H, B, C, N and O were made to travel only as interstitials. This sort missed its lab check, of activation energies in metals. Differences between guests in one metal were off by 0.41 eV, or 148% of their measured size. Differences between metals' self-diffusion were off by 0.50 eV, or 54% of their measured size. Most guests' measurements are of the triple product, which includes segregation, and were compared with the route's top over the guest in the perfect crystal. The median of three of our higher-energy boundaries stood for a polycrystal. Each was taken in its easiest direction, though a real polycrystal needs the harder ones too. The perfect crystal's energy, from which a segregation energy counts, is corrected to a cell of 256 sites, by r²SCAN's change there, in every method. Ti in Al still feels its images in these cells. "}, {"for": ["Mn", "Co"], "about": "r²SCAN forms and saddles in the DFT code, from a learned potential's search, with the other methods as single points on those structures, scaled to their own lattices. They're at 0 K, with one defect in a small periodic cell. Each activation energy counts from the lowest state in its own cell, so a boundary that binds the mover can have a higher one than the crystal and still carry more. H, B, C, N and O were made to travel only as interstitials. This sort missed its lab check, of activation energies in metals. Differences between guests in one metal were off by 0.41 eV, or 148% of their measured size. Differences between metals' self-diffusion were off by 0.50 eV, or 54% of their measured size. Most guests' measurements are of the triple product, which includes segregation, and were compared with the route's top over the guest in the perfect crystal. The median of three of our higher-energy boundaries stood for a polycrystal. Each was taken in its easiest direction, though a real polycrystal needs the harder ones too."}], "members": [{"member": "H", "r²SCAN": -0.02, "PBEsol": -0.02, "RPBE": -0.03}, {"member": "B", "r²SCAN": -0.31, "PBEsol": -0.29, "RPBE": -0.29}, {"member": "N", "r²SCAN": -0.15, "PBEsol": -0.14, "RPBE": -0.14}, {"member": "O", "r²SCAN": -0.27, "PBEsol": -0.25, "RPBE": -0.25}, {"member": "F", "r²SCAN": -0.08, "PBEsol": -0.1, "RPBE": -0.09}, {"member": "Mg", "r²SCAN": -0.09, "PBEsol": -0.1, "RPBE": -0.1}, {"member": "Si", "r²SCAN": -0.08, "PBEsol": -0.11, "RPBE": -0.09}, {"member": "P", "r²SCAN": -0.13, "PBEsol": -0.13, "RPBE": -0.14}, {"member": "S", "r²SCAN": -0.2, "PBEsol": -0.17, "RPBE": -0.18}, {"member": "Ti", "r²SCAN": -0.06, "PBEsol": -0.08, "RPBE": -0.07}, {"member": "Mn", "r²SCAN": -0.13, "PBEsol": -0.15, "RPBE": -0.15}, {"member": "Co", "r²SCAN": -0.23, "PBEsol": -0.55, "RPBE": -0.55}, {"member": "Ni", "r²SCAN": -0.13, "PBEsol": -0.24, "RPBE": -0.15}, {"member": "Cu", "r²SCAN": -0.11, "PBEsol": -0.13, "RPBE": -0.13}, {"member": "Zn", "r²SCAN": -0.06, "PBEsol": -0.08, "RPBE": -0.08}, {"member": "Ga", "r²SCAN": -0.09, "PBEsol": -0.1, "RPBE": -0.1}, {"member": "Zr", "r²SCAN": -0.1, "PBEsol": -0.11, "RPBE": -0.1}, {"member": "Ru", "r²SCAN": -0.26, "PBEsol": -0.34, "RPBE": -0.22}], "agreement": {"margin": 0.05, "PBEsol against r²SCAN": {"on_each_member's_sign": {"agree": 17, "disagree": 0, "too_close_to_tell": 1}, "on_each_pair's_order": {"agree": 77, "disagree": 2, "too_close_to_tell": 74}, "mean_difference": -0.0328, "mean_absolute_difference_as_percent_of_the_mean_size": 30.0, "mean_absolute_difference_in_changes_between_members_as_percent_of_their_mean_size": 71.1}, "RPBE against r²SCAN": {"on_each_member's_sign": {"agree": 17, "disagree": 0, "too_close_to_tell": 1}, "on_each_pair's_order": {"agree": 80, "disagree": 1, "too_close_to_tell": 72}, "mean_difference": -0.02, "mean_absolute_difference_as_percent_of_the_mean_size": 23.2, "mean_absolute_difference_in_changes_between_members_as_percent_of_their_mean_size": 56.7}}}]}